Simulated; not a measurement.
{"material": "Fm-3m ZrO₂(110) on Cc Cu₂SiS₃(010)", "family": "junctions of semiconductors and insulators", "design": {"substrate": "Cu2SiS3", "film": "ZrO2 Fm-3m", "fit": 1}, "method": "One abrupt interface between two stoichiometric slabs in vacuum, at 0 K, with the film strained to the substrate. Indices are on the axes of each space group's standard setting. Each crystal was relaxed beforehand in r²SCAN+rVV10 in VASP. The learned potential PET-MAD ranked its faces and endings, and with D3 chose the arrangement, and but for magnetic metals and some other magnets set the film's thinning and inner displacements and each slab's far face, which DFT holds as they are. r²SCAN+rVV10 in our DFT code (PAW, 480 eV, dipole correction) relaxed up to 6 Å on each side of the interface, and the same atoms of each slab alone, for up to three pairs of endings. The values are those of the pair with the highest work of separation less the cost of its two cuts, which is the potential's less what the bare slabs gain in DFT. Band edges are those of the unstrained bulk crystals in HSE06, plus any spin–orbit shift from r²SCAN in VASP, lined up by the atoms' potentials in each slab's middle, and followed to the interface along any field there.", "check_against_measurements": {"summary": "The valence offsets were compared with published measurements on 103 pairs, whatever face was measured, and the conduction offsets on 40, many of them derived from measured gaps. They were 0.91 and 0.93 eV off (root mean square). Half of the valence offsets were within 0.38 eV, but 19 missed by over 1 eV, and the worst by 3.9 eV. Sorted afterwards, those with a face that is said to be made neutral by a partly filled plane, or with a warning of a field, did no better than predicting no change, and those with a gap of over 6 eV were about 1.2 eV off. The work and the dipole are unchecked. About a fifth of the library was added after this comparison: most of its magnets, ordered alloys and semimetals, every crystal of over 24 atoms, and those with Pr, Nd or a noble gas.", "properties": {"valence offset": {"bar": "missed, with a mean error in a change of 0.92 eV, against a bar of 0.35 and 1.76 for predicting no change", "least_change_taken_as_resolved": "0.95 eV"}, "conduction offset": {"bar": "missed, with a mean error in a change of 0.70 eV, against a bar of 0.35 and 1.42 for predicting no change", "least_change_taken_as_resolved": "0.95 eV"}}}, "known_limit": "Our DFT code often warns that a k-mesh, which is shifted off Γ, lacks the crystal's symmetry. For 107 bulk crystals with that warning, the HSE06 gaps were within 0.1 eV of VASP's. Its effect on the slabs is untested.", "warnings": ["Nothing tests how far the two crystals would react in time, or whether this interface could be grown. Other faces, endings or oxygen contents can give very different values."], "substrate": {"formula": "Cu2SiS3", "space_group": "Cc", "lattice_lengths_A": [6.284, 11.067, 6.266], "face": "(010)", "cells_in_the_ending": 1, "outer_planes_before_relaxing": "CuSiS₂, Cu₂S₂ at 1.9 Å", "on_the_relaxed_bare_face": "each element's outermost atom lies at a depth of 0.0 Å for S, 0.9 Å for Cu and 0.9 Å for Si", "hse06_gap_eV": 2.51, "r2scan_rvv10_gap_without_spin_orbit_coupling_eV": 1.66, "spin_orbit_coupling_included": true, "bare_ionisation_energy_eV": 6.07, "bare_electron_affinity_eV": 3.56}, "film": {"formula": "ZrO2", "space_group": "Fm-3m", "lattice_lengths_A": [5.081, 5.081, 5.081], "face": "(110)", "cells_in_the_ending": 1, "outer_planes_before_relaxing": "ZrO₂, ZrO₂ at 1.8 Å", "on_the_relaxed_bare_face": "each element's outermost atom lies at a depth of 0.0 Å for O and 0.3 Å for Zr", "note": "The lattice lengths are the unstrained crystal's, and the bare levels the strained film's.", "hse06_gap_eV": 5.0, "r2scan_rvv10_gap_without_spin_orbit_coupling_eV": 3.89, "spin_orbit_coupling_included": true, "bare_ionisation_energy_eV": 6.45, "bare_electron_affinity_eV": 1.45}, "fit": "2 cells of ZrO₂(110) on 1 of Cu₂SiS₃(010), with [1-12] along [001], in 37.4 Å² and 114 atoms; the film is strained by +2.3% and +0.1% in the plane and −1.1% along its normal", "values": {"valence_offset_eV": -3.27, "conduction_offset_eV": -0.78, "work_of_separation_J_per_m2": 1.8, "shortest_distance_across_A": 1.65, "interface_dipole_eV": -2.89, "alignment": "staggered (type II), with the lower conduction edge in ZrO₂ and the higher valence edge in Cu₂SiS₃"}, "standard_errors": {}, "definitions": {"valence_offset_eV": "The film's valence edge less the substrate's.", "conduction_offset_eV": "The film's conduction edge less the substrate's.", "work_of_separation_J_per_m2": "The energy to part the interface into two relaxed slabs, with the film still strained.", "shortest_distance_across_A": "The shortest distance between an atom of the substrate and one of the film.", "interface_dipole_eV": "How far joining raises the film's levels against the substrate's, from where a common vacuum level puts them."}, "search": ["the learned potential PET-MAD, with D3's dispersion, relaxed 32 placings, and has a work of separation of 2.01 J/m² for this one", "Cu₂SiS₃ ends, before relaxing and in one cell of its face, in CuSiS₂, Cu₂S₂ at 1.9 Å", "ZrO₂ ends, before relaxing and in one cell of its face, in ZrO₂, ZrO₂ at 1.8 Å"], "other_endings": [], "bonding": "shortest distance across 1.65 Å (O–Si, the film's atom first); contacts within 1.17 times their covalent radii and 0.7 Å of both atoms' shortest: O–Si 2.7 per nm² at 1.65 Å, O–Cu 2.7 per nm² at 2.09 Å, Zr–S 5.4 per nm² at 2.64–2.65 Å", "structure": {"cell_A": [[6.266, 0.0, 0.0], [-1.976, 5.966, 0.0], [0.0, 0.0, 53.76]], "symbols": "S S Si Cu S Cu Cu S Cu Si S S S S Si Cu S Cu Cu S Cu Si S S S S Si Cu S Cu Cu S Cu Si S S S S Si Cu S Cu Cu S Cu Si S S Zr O O Zr O O Zr O O Zr O O Zr O O Zr O O Zr O O Zr O O Zr O O Zr O O Zr O O Zr O O Zr O O Zr O O Zr O O Zr O O Zr O O Zr O O Zr O O Zr O O Zr O O Zr O O", "substrate_atoms": 48, "positions_from_the_learned_potential_A": [[0.13, 2.33, 6.65], [2.09, 5.19, 6.78], [1.75, 3.28, 7.5], [5.87, 0.33, 7.53], [3.19, 2.32, 8.67], [-0.79, 2.97, 8.63], [1.22, 5.96, 8.76], [-0.97, 5.27, 8.93], [2.16, 2.99, 10.57], [0.1, 0.13, 10.62], [0.01, 2.23, 10.66], [2.29, 5.31, 10.73], [-0.84, 5.3, 12.42], [3.13, 2.23, 12.51], [3.22, 0.14, 12.52], [-0.99, 2.99, 12.55], [2.13, 5.27, 14.22], [6.25, 0.01, 14.29], [2.13, 3.0, 14.4], [-0.01, 2.29, 14.47], [3.13, 0.01, 16.14], [-0.9, 3.12, 16.17], [-0.99, 5.22, 16.18], [3.28, 2.32, 16.27], [0.14, 2.32, 17.95], [2.14, 5.22, 18.04], [2.23, 3.12, 18.05], [0.0, 0.01, 18.08], [3.12, 2.29, 19.75], [5.27, 3.0, 19.82], [3.12, 0.01, 19.94], [-1.0, 5.27, 20.0], [2.15, 2.99, 21.68], [0.09, 0.14, 21.71], [-0.0, 2.23, 21.71], [2.29, 5.3, 21.81], [-0.84, 5.3, 23.48], [3.17, 2.23, 23.53], [3.22, 0.14, 23.62], [-0.96, 2.99, 23.65], [2.15, 5.27, 25.31], [-0.02, 0.07, 25.32], [2.15, 3.01, 25.39], [0.02, 2.32, 25.54], [1.27, 5.93, 27.29], [-0.97, 3.06, 27.29], [-0.93, 5.2, 27.14], [3.3, 2.27, 27.19], [1.75, 3.31, 46.82], [1.75, 1.04, 47.09], [1.93, 5.44, 47.11], [2.76, 0.3, 45.5], [4.78, 1.12, 45.29], [2.75, 2.59, 45.26], [1.93, 3.16, 43.37], [2.1, 0.8, 43.51], [2.2, 5.24, 43.42], [2.9, 0.2, 41.69], [5.0, 0.96, 41.69], [2.95, 2.44, 41.69], [1.91, 3.19, 39.91], [1.86, 0.96, 39.91], [1.96, 5.42, 39.91], [2.9, 0.2, 38.14], [5.0, 0.96, 38.14], [2.95, 2.44, 38.14], [1.91, 3.19, 36.36], [1.86, 0.96, 36.36], [1.96, 5.42, 36.36], [2.9, 0.2, 34.58], [5.0, 0.96, 34.59], [2.95, 2.44, 34.58], [1.89, 3.15, 32.87], [1.79, 1.01, 32.84], [1.92, 5.47, 32.73], [2.92, 0.19, 30.92], [5.16, 1.02, 30.94], [3.04, 2.34, 31.1], [2.03, 3.14, 29.39], [1.64, 1.11, 29.51], [1.92, 5.45, 29.18], [5.87, 0.33, 46.82], [3.9, 4.03, 47.09], [-0.21, 2.46, 47.11], [4.91, 3.29, 45.5], [0.65, 4.1, 45.29], [-1.38, 5.57, 45.26], [6.05, 0.18, 43.37], [4.25, 3.78, 43.51], [0.05, 2.26, 43.42], [5.05, 3.19, 41.69], [0.88, 3.94, 41.69], [-1.17, 5.42, 41.69], [6.04, 0.2, 39.91], [4.01, 3.94, 39.91], [-0.18, 2.44, 39.91], [5.05, 3.19, 38.14], [0.88, 3.94, 38.14], [-1.17, 5.42, 38.14], [6.04, 0.2, 36.36], [4.01, 3.94, 36.36], [-0.18, 2.44, 36.36], [5.05, 3.19, 34.58], [0.88, 3.94, 34.59], [-1.17, 5.42, 34.58], [6.05, 0.23, 32.87], [3.97, 3.97, 32.8], [-0.23, 2.47, 32.85], [5.01, 3.21, 31.12], [0.88, 3.77, 30.97], [-1.06, 5.36, 31.1], [6.1, 0.07, 29.39], [3.92, 4.0, 29.51], [-0.18, 2.55, 28.63]], "relaxed_positions_A": [[0.13, 2.33, 6.65], [2.09, 5.19, 6.78], [1.75, 3.28, 7.5], [5.87, 0.33, 7.53], [3.19, 2.32, 8.67], [-0.79, 2.97, 8.63], [1.22, 5.96, 8.76], [-0.97, 5.27, 8.93], [2.16, 2.99, 10.57], [0.1, 0.13, 10.62], [0.01, 2.23, 10.66], [2.29, 5.31, 10.73], [-0.84, 5.3, 12.42], [3.13, 2.23, 12.51], [3.22, 0.14, 12.52], [-0.99, 2.99, 12.55], [2.13, 5.27, 14.22], [6.25, 0.01, 14.29], [2.13, 3.0, 14.4], [-0.01, 2.29, 14.47], [3.13, 0.01, 16.14], [-0.9, 3.12, 16.17], [-0.99, 5.22, 16.18], [3.28, 2.32, 16.27], [0.14, 2.32, 17.95], [2.14, 5.22, 18.04], [2.23, 3.12, 18.05], [0.0, 0.01, 18.08], [3.12, 2.29, 19.75], [5.27, 3.0, 19.82], [3.12, 0.01, 19.94], [-1.0, 5.27, 20.0], [2.15, 2.99, 21.68], [0.09, 0.14, 21.71], [-0.0, 2.23, 21.71], [2.29, 5.3, 21.81], [-0.83, 5.3, 23.48], [3.15, 2.23, 23.55], [3.23, 0.14, 23.59], [-0.97, 2.99, 23.63], [2.17, 5.25, 25.28], [-0.01, 0.1, 25.31], [2.14, 2.99, 25.43], [-0.0, 2.34, 25.58], [1.26, 5.92, 27.22], [-0.99, 3.08, 27.3], [-0.96, 5.22, 27.16], [3.28, 2.27, 27.24], [1.72, 3.33, 46.8], [1.72, 1.06, 47.07], [1.9, 5.46, 47.09], [2.73, 0.32, 45.48], [4.75, 1.13, 45.27], [2.72, 2.61, 45.25], [1.9, 3.18, 43.35], [2.07, 0.82, 43.49], [2.17, 5.26, 43.4], [2.87, 0.22, 41.67], [4.97, 0.97, 41.67], [2.92, 2.45, 41.67], [1.88, 3.2, 39.89], [1.83, 0.97, 39.89], [1.93, 5.43, 39.89], [2.87, 0.22, 38.12], [4.97, 0.97, 38.12], [2.92, 2.45, 38.12], [1.88, 3.2, 36.34], [1.83, 0.97, 36.34], [1.93, 5.43, 36.34], [2.87, 0.22, 34.57], [4.97, 0.97, 34.57], [2.92, 2.45, 34.57], [1.86, 3.18, 32.82], [1.73, 1.05, 32.84], [1.86, 5.51, 32.73], [2.88, 0.21, 30.89], [5.14, 1.02, 30.95], [3.03, 2.35, 31.09], [1.98, 3.16, 29.36], [1.58, 1.14, 29.53], [1.86, 5.48, 29.17], [5.84, 0.34, 46.8], [3.87, 4.04, 47.07], [-0.24, 2.47, 47.09], [4.88, 3.3, 45.48], [0.62, 4.12, 45.27], [-1.4, 5.59, 45.25], [6.02, 0.19, 43.35], [4.22, 3.8, 43.49], [0.02, 2.28, 43.4], [5.02, 3.2, 41.67], [0.85, 3.96, 41.67], [-1.2, 5.43, 41.67], [6.01, 0.22, 39.89], [3.98, 3.96, 39.89], [-0.21, 2.45, 39.89], [5.02, 3.2, 38.12], [0.85, 3.96, 38.12], [-1.2, 5.43, 38.12], [6.01, 0.22, 36.34], [3.98, 3.96, 36.34], [-0.21, 2.45, 36.34], [5.02, 3.2, 34.57], [0.85, 3.96, 34.57], [-1.2, 5.43, 34.57], [6.01, 0.25, 32.82], [3.9, 4.01, 32.79], [-0.3, 2.5, 32.84], [4.99, 3.23, 31.07], [0.86, 3.78, 30.98], [-1.07, 5.36, 31.1], [6.06, 0.09, 29.36], [3.86, 4.04, 29.53], [-0.25, 2.61, 28.69]], "largest_force_eV_per_A": 0.061}, "run_times": ["structure search with the learned potential PET-MAD and D3 (114 atoms): 372 s on 16 vCPUs (AMD EPYC).", "r²SCAN+rVV10 potentials and edges of a bulk crystal in our DFT code, 2 runs (3 to 12 atoms): 3 to 11 s each on 16 vCPUs (AMD EPYC).", "HSE06 band edges of a bulk crystal in our DFT code, 2 runs (3 to 12 atoms): 7 to 19 s each on 16 vCPUs (AMD EPYC, Intel Xeon).", "r²SCAN+rVV10 relaxation of a slab in our DFT code, 3 runs (48 to 114 atoms): 60 to 969 s each on 16 vCPUs (AMD EPYC, Intel Xeon).", "r²SCAN+rVV10 single point of a slab in our DFT code, 3 runs (48 to 114 atoms): 25 to 223 s each on 16 vCPUs (AMD EPYC, Intel Xeon)."]}